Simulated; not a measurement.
{"material": "I4₁/amd HfSiO₄(101) on P4₂/nmc HfO₂(100)", "family": "junctions of semiconductors and insulators", "design": {"substrate": "HfO2 P4_2/nmc", "film": "HfSiO4", "fit": 1}, "method": "One abrupt interface between two stoichiometric slabs in vacuum, at 0 K, with the film strained to the substrate. Indices are on the axes of each space group's standard setting. Each crystal was relaxed beforehand in r²SCAN+rVV10 in VASP. The learned potential PET-MAD ranked its faces and endings, and with D3 chose the arrangement, and but for magnetic metals and some other magnets set the film's thinning and inner displacements and each slab's far face, which DFT holds as they are. r²SCAN+rVV10 in our DFT code (PAW, 480 eV, dipole correction) relaxed up to 6 Å on each side of the interface, and the same atoms of each slab alone, for up to three pairs of endings. The values are those of the pair with the highest work of separation less the cost of its two cuts, which is the potential's less what the bare slabs gain in DFT. Band edges are those of the unstrained bulk crystals in HSE06, plus any spin–orbit shift from r²SCAN in VASP, lined up by the atoms' potentials in each slab's middle, and followed to the interface along any field there.", "check_against_measurements": {"summary": "The valence offsets were compared with published measurements on 103 pairs, whatever face was measured, and the conduction offsets on 40, many of them derived from measured gaps. They were 0.91 and 0.93 eV off (root mean square). Half of the valence offsets were within 0.38 eV, but 19 missed by over 1 eV, and the worst by 3.9 eV. Sorted afterwards, those with a face that is said to be made neutral by a partly filled plane, or with a warning of a field, did no better than predicting no change, and those with a gap of over 6 eV were about 1.2 eV off. The work and the dipole are unchecked. About a fifth of the library was added after this comparison: most of its magnets, ordered alloys and semimetals, every crystal of over 24 atoms, and those with Pr, Nd or a noble gas.", "properties": {"valence offset": {"bar": "missed, with a mean error in a change of 0.92 eV, against a bar of 0.35 and 1.76 for predicting no change", "least_change_taken_as_resolved": "0.95 eV"}, "conduction offset": {"bar": "missed, with a mean error in a change of 0.70 eV, against a bar of 0.35 and 1.42 for predicting no change", "least_change_taken_as_resolved": "0.95 eV"}}}, "warnings": ["Nothing tests how far the two crystals would react in time, or whether this interface could be grown. Other faces, endings or oxygen contents can give very different values."], "substrate": {"formula": "HfO2", "space_group": "P4_2/nmc", "lattice_lengths_A": [3.564, 3.564, 5.152], "face": "(100)", "cells_in_the_ending": 1, "outer_planes_before_relaxing": "HfO₂, HfO₂ at 1.8 Å", "on_the_relaxed_bare_face": "each element's outermost atom lies at a depth of 0.0 Å for O and 0.3 Å for Hf", "hse06_gap_eV": 6.3, "r2scan_rvv10_gap_without_spin_orbit_coupling_eV": 5.16, "spin_orbit_coupling_included": true, "bare_ionisation_energy_eV": 7.18, "bare_electron_affinity_eV": 0.88}, "film": {"formula": "HfSiO4", "space_group": "I4_1/amd", "lattice_lengths_A": [6.557, 6.557, 5.963], "face": "(101)", "cells_in_the_ending": 1, "outer_planes_before_relaxing": "Hf, O₃ at 0.4 Å, SiO at 1.1 Å, SiO at 2.2 Å", "on_the_relaxed_bare_face": "each element's outermost atom lies at a depth of 0.0 Å for O, 0.3 Å for Hf and 0.9 Å for Si", "note": "The lattice lengths are the unstrained crystal's, and the bare levels the strained film's.", "hse06_gap_eV": 7.29, "r2scan_rvv10_gap_without_spin_orbit_coupling_eV": 6.06, "spin_orbit_coupling_included": true, "bare_ionisation_energy_eV": 7.58, "bare_electron_affinity_eV": 0.29}, "fit": "2 cells of HfSiO₄(101) on 3 of HfO₂(100), with [010] along [011], in 55.1 Å² and 219 atoms; the film is strained by −0.5% and −4.7% in the plane and +1.8% along its normal", "values": {"valence_offset_eV": -0.03, "conduction_offset_eV": 0.95, "work_of_separation_J_per_m2": 2.47, "shortest_distance_across_A": 2.03, "interface_dipole_eV": 0.36, "alignment": "between types I and II, as the two valence edges are nearly level"}, "standard_errors": {}, "definitions": {"valence_offset_eV": "The film's valence edge less the substrate's.", "conduction_offset_eV": "The film's conduction edge less the substrate's.", "work_of_separation_J_per_m2": "The energy to part the interface into two relaxed slabs, with the film still strained.", "shortest_distance_across_A": "The shortest distance between an atom of the substrate and one of the film.", "interface_dipole_eV": "How far joining raises the film's levels against the substrate's, from where a common vacuum level puts them."}, "search": ["the learned potential PET-MAD, with D3's dispersion, relaxed 32 placings, and has a work of separation of 2.40 J/m² for this one", "HfO₂ ends, before relaxing and in one cell of its face, in HfO₂, HfO₂ at 1.8 Å", "HfSiO₄ ends, before relaxing and in one cell of its face, in Hf, O₃ at 0.4 Å, SiO at 1.1 Å, SiO at 2.2 Å"], "other_endings": [], "bonding": "shortest distance across 2.03 Å (Hf–O, the film's atom first); contacts within 1.17 times their covalent radii and 0.7 Å of both atoms' shortest: Hf–O 9.1 per nm² at 2.03–2.46 Å, O–Hf 9.1 per nm² at 2.14–2.33 Å", "structure": {"cell_A": [[3.564, 5.152, 0.0], [-7.128, 5.152, 0.0], [0.0, 0.0, 56.0]], "symbols": "Hf O O Hf O O Hf O O Hf O O Hf O O Hf O O Hf O O Hf O O Hf O O Hf O O Hf O O Hf O O Hf O O Hf O O Hf O O Hf O O Hf O O Hf O O Hf O O Hf O O Hf O O Hf O O Hf O O Hf O O Hf O O Hf O O Hf O O Hf O O Hf O O Hf O O Hf O O Hf O O Hf O O Hf O O O O Si Si O O O O Hf Hf O O O O Si Si O O O O Hf Hf O O O O Si Si O O O O Hf Hf O O O O Si Si O O O O Hf Hf O O O O Si Si O O O O Hf Hf O O O O Si Si O O O O Hf Hf O O O O Si Si O O O O Hf Hf O O O O Si Si O O O O Hf Hf O O O O Si Si O O O O Hf Hf O O O O Si Si O O O O Hf", "substrate_atoms": 99, "positions_from_the_learned_potential_A": [[-3.56, 7.2, 7.9], [-1.78, 6.06, 7.56], [-1.78, 8.49, 7.63], [-1.78, 4.68, 9.17], [-3.56, 5.85, 9.41], [-3.57, 8.47, 9.46], [-3.56, 7.67, 11.39], [-1.78, 6.72, 11.38], [-5.35, 4.14, 11.23], [-1.78, 5.15, 13.07], [-3.56, 6.19, 13.07], [-3.56, 8.77, 13.07], [-3.56, 7.73, 14.85], [-1.78, 6.69, 14.85], [-5.35, 4.11, 14.85], [-1.78, 5.15, 16.63], [-3.56, 6.19, 16.63], [-3.56, 8.77, 16.63], [-3.56, 7.73, 18.41], [-1.78, 6.69, 18.41], [-5.35, 4.11, 18.41], [-1.78, 5.15, 20.2], [-3.56, 6.19, 20.2], [-3.56, 8.77, 20.2], [-3.57, 7.93, 22.05], [-1.85, 6.76, 22.09], [-5.66, 4.27, 22.01], [-1.69, 5.26, 23.75], [-3.43, 6.2, 24.34], [-3.55, 8.82, 24.25], [-2.91, 7.58, 25.99], [-1.25, 6.36, 25.61], [-4.96, 3.89, 25.8], [-0.0, 2.05, 7.9], [-5.35, 6.06, 7.56], [1.78, 3.34, 7.63], [-5.35, 4.68, 9.17], [0.0, 0.69, 9.41], [-0.0, 3.31, 9.46], [0.0, 2.52, 11.39], [-5.35, 6.72, 11.38], [1.78, 4.14, 11.23], [-5.35, 5.15, 13.07], [0.0, 1.04, 13.07], [0.0, 3.61, 13.07], [0.0, 2.58, 14.85], [-5.35, 6.69, 14.85], [1.78, 4.11, 14.85], [-5.35, 5.15, 16.63], [0.0, 1.04, 16.63], [0.0, 3.61, 16.63], [0.0, 2.58, 18.41], [-5.35, 6.69, 18.41], [1.78, 4.11, 18.41], [-5.35, 5.15, 20.2], [0.0, 1.04, 20.2], [0.0, 3.61, 20.2], [0.0, 2.53, 21.98], [-5.24, 6.72, 22.26], [1.95, 4.22, 22.06], [-5.35, 5.22, 23.85], [-0.21, 1.07, 23.67], [0.19, 3.57, 23.71], [-0.19, 2.44, 25.48], [-5.7, 6.36, 25.53], [0.91, 4.1, 25.96], [-0.0, 7.2, 7.9], [1.78, 6.06, 7.56], [-1.78, 3.34, 7.63], [1.78, 4.68, 9.17], [0.0, 5.85, 9.41], [-3.57, 3.31, 9.46], [0.0, 7.67, 11.39], [-1.78, 1.57, 11.38], [-1.78, 4.14, 11.23], [1.78, 5.15, 13.07], [-0.0, 6.19, 13.07], [-3.56, 3.61, 13.07], [-3.56, 2.58, 14.85], [-1.78, 1.54, 14.85], [-1.78, 4.11, 14.85], [1.78, 5.15, 16.63], [-0.0, 6.19, 16.63], [-3.56, 3.61, 16.63], [-3.56, 2.58, 18.41], [-1.78, 1.54, 18.41], [-1.78, 4.11, 18.41], [1.78, 5.15, 20.2], [-0.0, 6.19, 20.2], [-3.56, 3.61, 20.2], [0.06, 7.67, 21.9], [-1.76, 1.67, 21.64], [-1.71, 4.16, 22.01], [1.78, 4.87, 24.16], [0.18, 6.26, 23.58], [-3.78, 3.76, 23.52], [-3.38, 2.64, 25.18], [1.69, 6.37, 25.64], [-1.79, 3.81, 25.17], [-2.92, 3.71, 48.16], [-1.6, 5.1, 48.44], [-0.19, 7.12, 48.43], [-1.23, 2.53, 47.84], [-4.45, 4.83, 47.48], [-5.78, 5.79, 47.59], [-1.35, 2.6, 46.28], [-2.68, 3.55, 46.13], [-5.94, 5.92, 45.91], [-0.13, 3.18, 45.42], [-1.47, 1.24, 45.43], [-4.16, 4.65, 45.12], [0.25, 1.47, 44.08], [-3.76, 2.93, 43.69], [-2.41, 4.84, 43.7], [-5.1, 5.34, 43.43], [-1.21, 2.49, 42.93], [-2.48, 3.46, 42.87], [-5.27, 5.45, 41.83], [0.58, 1.26, 41.78], [-2.64, 3.58, 41.27], [1.31, 6.0, 40.96], [0.01, 4.07, 41.01], [-0.86, 2.28, 40.65], [-3.66, 4.3, 39.56], [-0.49, 0.58, 39.25], [0.82, 2.51, 39.21], [-1.88, 3.01, 38.94], [-5.11, 5.31, 38.43], [0.75, 1.13, 38.38], [-2.04, 3.12, 37.34], [-3.32, 4.08, 37.29], [0.59, 1.24, 36.78], [-0.81, 3.67, 36.47], [-2.11, 1.74, 36.51], [-4.77, 5.1, 36.16], [-0.43, 1.97, 35.07], [-4.39, 3.4, 34.75], [-3.08, 5.33, 34.72], [-5.78, 5.83, 34.45], [-1.88, 2.98, 33.94], [-3.16, 3.95, 33.89], [-5.94, 5.94, 32.85], [-0.09, 1.75, 32.79], [-3.32, 4.04, 32.29], [0.68, 6.46, 32.02], [-0.68, 4.57, 32.0], [-1.53, 2.76, 31.65], [-4.3, 4.79, 30.6], [-1.17, 1.09, 30.21], [0.16, 3.01, 30.19], [-2.57, 3.44, 29.95], [-5.79, 5.8, 29.46], [0.06, 1.64, 29.33], [-2.65, 3.62, 28.34], [-3.88, 4.68, 28.33], [-0.0, 1.72, 27.71], [-1.3, 4.15, 27.7], [-3.1, 2.4, 27.4], [-5.44, 5.48, 27.34], [2.42, 3.71, 48.16], [-6.95, 5.1, 48.44], [-5.54, 7.12, 48.43], [-3.01, 7.69, 47.84], [0.9, 4.83, 47.48], [-0.43, 5.79, 47.59], [-3.13, 7.75, 46.28], [-4.47, 8.7, 46.13], [-0.59, 5.92, 45.91], [-1.92, 8.33, 45.42], [-3.25, 6.4, 45.43], [1.18, 4.65, 45.12], [-1.53, 6.62, 44.08], [1.59, 2.93, 43.69], [2.94, 4.84, 43.7], [0.24, 5.34, 43.43], [-2.99, 7.64, 42.93], [-4.26, 8.61, 42.87], [0.08, 5.45, 41.83], [-1.2, 6.42, 41.78], [-4.42, 8.73, 41.27], [-4.03, 6.0, 40.96], [-5.34, 4.07, 41.01], [-2.65, 7.43, 40.65], [1.69, 4.3, 39.56], [-2.27, 5.74, 39.25], [-0.96, 7.66, 39.21], [-3.66, 8.16, 38.94], [0.24, 5.31, 38.43], [-1.04, 6.28, 38.38], [-3.82, 8.27, 37.34], [2.03, 4.08, 37.29], [-1.2, 6.4, 36.78], [-2.59, 8.82, 36.47], [-3.89, 6.89, 36.51], [0.58, 5.1, 36.16], [-2.21, 7.12, 35.07], [0.95, 3.4, 34.75], [2.27, 5.33, 34.72], [-0.43, 5.83, 34.45], [-3.67, 8.13, 33.94], [2.19, 3.95, 33.89], [-0.6, 5.94, 32.85], [-1.87, 6.9, 32.79], [2.03, 4.05, 32.28], [-4.68, 6.47, 32.0], [-6.01, 4.56, 32.02], [-3.3, 7.91, 31.66], [1.04, 4.79, 30.59], [-2.88, 6.19, 30.32], [-1.64, 8.18, 30.21], [-4.27, 8.59, 29.92], [-0.34, 5.92, 29.45], [-1.7, 6.79, 29.39], [-4.48, 8.7, 28.33], [1.42, 4.58, 28.42], [-2.02, 6.9, 27.83], [-3.38, 9.32, 27.31], [-4.49, 7.31, 27.49], [0.03, 5.51, 27.28]], "relaxed_positions_A": [[-3.56, 7.2, 7.9], [-1.78, 6.06, 7.56], [-1.78, 8.49, 7.63], [-1.78, 4.68, 9.17], [-3.56, 5.85, 9.41], [-3.57, 8.47, 9.46], [-3.56, 7.67, 11.39], [-1.78, 6.72, 11.38], [-5.35, 4.14, 11.23], [-1.78, 5.15, 13.07], [-3.56, 6.19, 13.07], [-3.56, 8.77, 13.07], [-3.56, 7.73, 14.85], [-1.78, 6.69, 14.85], [-5.35, 4.11, 14.85], [-1.78, 5.15, 16.63], [-3.56, 6.19, 16.63], [-3.56, 8.77, 16.63], [-3.56, 7.73, 18.41], [-1.78, 6.69, 18.41], [-5.35, 4.11, 18.41], [-1.78, 5.15, 20.2], [-3.56, 6.19, 20.2], [-3.56, 8.77, 20.2], [-3.58, 7.95, 22.06], [-1.86, 6.76, 22.1], [-5.66, 4.28, 22.01], [-1.69, 5.26, 23.75], [-3.43, 6.19, 24.37], [-3.55, 8.81, 24.24], [-2.91, 7.58, 26.0], [-1.25, 6.36, 25.6], [-4.96, 3.89, 25.79], [-0.0, 2.05, 7.9], [-5.35, 6.06, 7.56], [1.78, 3.34, 7.63], [-5.35, 4.68, 9.17], [0.0, 0.69, 9.41], [-0.0, 3.31, 9.46], [0.0, 2.52, 11.39], [-5.35, 6.72, 11.38], [1.78, 4.14, 11.23], [-5.35, 5.15, 13.07], [0.0, 1.04, 13.07], [0.0, 3.61, 13.07], [0.0, 2.58, 14.85], [-5.35, 6.69, 14.85], [1.78, 4.11, 14.85], [-5.35, 5.15, 16.63], [0.0, 1.04, 16.63], [0.0, 3.61, 16.63], [0.0, 2.58, 18.41], [-5.35, 6.69, 18.41], [1.78, 4.11, 18.41], [-5.35, 5.15, 20.2], [0.0, 1.04, 20.2], [0.0, 3.61, 20.2], [-0.0, 2.54, 21.99], [-5.23, 6.72, 22.27], [1.95, 4.22, 22.06], [-5.35, 5.23, 23.85], [-0.22, 1.08, 23.67], [0.2, 3.57, 23.72], [-0.2, 2.45, 25.5], [-5.71, 6.36, 25.53], [0.91, 4.1, 25.96], [-0.0, 7.2, 7.9], [1.78, 6.06, 7.56], [-1.78, 3.34, 7.63], [1.78, 4.68, 9.17], [0.0, 5.85, 9.41], [-3.57, 3.31, 9.46], [0.0, 7.67, 11.39], [-1.78, 1.57, 11.38], [-1.78, 4.14, 11.23], [1.78, 5.15, 13.07], [0.0, 6.19, 13.07], [-3.56, 3.61, 13.07], [-3.56, 2.58, 14.85], [-1.78, 1.54, 14.85], [-1.78, 4.11, 14.85], [1.78, 5.15, 16.63], [0.0, 6.19, 16.63], [-3.56, 3.61, 16.63], [-3.56, 2.58, 18.41], [-1.78, 1.54, 18.41], [-1.78, 4.11, 18.41], [1.78, 5.15, 20.2], [0.0, 6.19, 20.2], [-3.56, 3.61, 20.2], [0.05, 7.67, 21.9], [-1.77, 1.68, 21.64], [-1.7, 4.16, 22.02], [1.78, 4.88, 24.16], [0.19, 6.26, 23.57], [-3.78, 3.77, 23.51], [-3.38, 2.65, 25.18], [1.68, 6.38, 25.65], [-1.78, 3.81, 25.16], [-2.92, 3.71, 48.15], [-1.6, 5.11, 48.43], [-0.19, 7.12, 48.42], [-1.23, 2.54, 47.84], [-4.45, 4.83, 47.47], [-5.78, 5.79, 47.58], [-1.35, 2.6, 46.28], [-2.68, 3.55, 46.13], [-5.93, 5.92, 45.91], [-0.13, 3.18, 45.41], [-1.47, 1.25, 45.43], [-4.16, 4.65, 45.12], [0.25, 1.47, 44.08], [-3.76, 2.94, 43.69], [-2.41, 4.84, 43.69], [-5.1, 5.35, 43.43], [-1.21, 2.49, 42.92], [-2.48, 3.46, 42.87], [-5.27, 5.45, 41.83], [0.58, 1.27, 41.78], [-2.64, 3.58, 41.27], [1.31, 6.0, 40.96], [0.01, 4.07, 41.0], [-0.86, 2.28, 40.65], [-3.66, 4.31, 39.56], [-0.49, 0.59, 39.24], [0.82, 2.51, 39.21], [-1.88, 3.01, 38.94], [-5.11, 5.31, 38.43], [0.75, 1.13, 38.38], [-2.04, 3.12, 37.34], [-3.32, 4.09, 37.28], [0.59, 1.25, 36.77], [-0.81, 3.67, 36.46], [-2.11, 1.74, 36.51], [-4.77, 5.1, 36.15], [-0.43, 1.97, 35.06], [-4.39, 3.41, 34.75], [-3.08, 5.33, 34.71], [-5.78, 5.83, 34.44], [-1.88, 2.98, 33.94], [-3.16, 3.95, 33.88], [-5.94, 5.94, 32.84], [-0.09, 1.75, 32.79], [-3.32, 4.05, 32.28], [0.68, 6.47, 32.02], [-0.68, 4.57, 32.0], [-1.53, 2.76, 31.64], [-4.29, 4.79, 30.6], [-1.16, 1.09, 30.21], [0.17, 3.01, 30.19], [-2.56, 3.44, 29.94], [-5.79, 5.8, 29.46], [0.07, 1.64, 29.32], [-2.64, 3.63, 28.33], [-3.87, 4.7, 28.32], [-0.0, 1.72, 27.7], [-1.29, 4.14, 27.68], [-3.11, 2.41, 27.39], [-5.43, 5.48, 27.33], [2.43, 3.71, 48.15], [-6.95, 5.11, 48.43], [-5.54, 7.12, 48.42], [-3.01, 7.69, 47.84], [0.9, 4.83, 47.47], [-0.43, 5.79, 47.58], [-3.13, 7.75, 46.28], [-4.47, 8.7, 46.13], [-0.59, 5.92, 45.91], [-1.92, 8.33, 45.41], [-3.25, 6.4, 45.43], [1.18, 4.65, 45.12], [-1.53, 6.63, 44.08], [1.59, 2.94, 43.69], [2.94, 4.84, 43.69], [0.24, 5.35, 43.43], [-2.99, 7.65, 42.92], [-4.26, 8.62, 42.87], [0.08, 5.45, 41.83], [-1.2, 6.42, 41.78], [-4.42, 8.73, 41.27], [-4.03, 6.0, 40.96], [-5.34, 4.07, 41.0], [-2.65, 7.43, 40.65], [1.69, 4.31, 39.56], [-2.27, 5.74, 39.24], [-0.96, 7.67, 39.21], [-3.66, 8.17, 38.94], [0.24, 5.31, 38.43], [-1.04, 6.28, 38.38], [-3.82, 8.27, 37.34], [2.03, 4.09, 37.28], [-1.2, 6.4, 36.77], [-2.59, 8.82, 36.46], [-3.89, 6.89, 36.51], [0.58, 5.1, 36.15], [-2.21, 7.13, 35.06], [0.95, 3.41, 34.75], [2.27, 5.33, 34.71], [-0.43, 5.83, 34.44], [-3.67, 8.13, 33.94], [2.19, 3.95, 33.88], [-0.59, 5.94, 32.84], [-1.87, 6.91, 32.79], [2.04, 4.05, 32.28], [-4.68, 6.48, 31.99], [-6.01, 4.56, 32.02], [-3.3, 7.91, 31.66], [1.04, 4.79, 30.59], [-2.87, 6.19, 30.32], [-1.63, 8.19, 30.19], [-4.27, 8.58, 29.91], [-0.34, 5.92, 29.45], [-1.7, 6.79, 29.38], [-4.48, 8.7, 28.32], [1.42, 4.57, 28.42], [-2.02, 6.9, 27.82], [-3.37, 9.32, 27.32], [-4.5, 7.31, 27.47], [0.04, 5.52, 27.27]], "largest_force_eV_per_A": 0.049}, "notes_on_the_results": {"warnings": ["In the slab of HfSiO₄, the elements' potentials have shifted from the bulk's by amounts that differ by 0.41 eV, and their mean places its edges."]}, "run_times": ["structure search with the learned potential PET-MAD and D3 (219 atoms): 674 s on 16 vCPUs (AMD EPYC).", "r²SCAN+rVV10 potentials and edges of a bulk crystal in our DFT code, 2 runs (6 to 12 atoms): 4 to 7 s each on 16 vCPUs (AMD EPYC).", "HSE06 band edges of a bulk crystal in our DFT code, 2 runs (6 to 12 atoms): 7 to 29 s each on 16 vCPUs (AMD EPYC, Intel Xeon).", "r²SCAN+rVV10 relaxation of a slab in our DFT code, 3 runs (99 to 219 atoms): 105 to 580 s each on 16 vCPUs (AMD EPYC, Intel Xeon).", "r²SCAN+rVV10 single point of a slab in our DFT code, 3 runs (99 to 219 atoms): 96 to 588 s each on 16 vCPUs (AMD EPYC)."]}